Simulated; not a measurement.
{"material": "amorphous Si₃₉Sc₂₉Al₂₆Y₆ oxide", "family": "silicate, aluminate and oxynitride glasses", "design": {"Al": 26, "Mg": 0, "Sr": 0, "La": 0, "Y": 6, "Sc": 29, "Ta": 0, "Ti": 0, "nitrogen": 0}, "nominal_atomic_percent": {"Si": 14.47, "Sc": 10.76, "Al": 9.65, "Y": 2.23, "O": 62.89}, "method": "One small cell of this glass, which a learned potential quenched from the melt. r²SCAN in the DFT code relaxed the atoms without spin, in a cell whose volume the potential had set, and HSE06 was run on the result. A gap lies between a cell's highest filled and lowest empty levels at Γ, so tail and defect states count. The formation energy is from the elements' crystals and O₂ and N₂ molecules, with no correction. The quench is many orders of magnitude faster than any real melt's, and the glass has no hydrogen or pores, so a deposited film may be denser or lighter. This composition may crystallise or unmix when it is really melted.", "check_against_measurements": "None of these values has been checked against measurements.", "atoms_in_the_cell": {"Al": 8, "O": 49, "Sc": 8, "Si": 11, "Y": 2}, "shows_crystalline_order": false, "formation_energy_ev_per_atom": -3.246, "r2scan_gap_ev": 3.95, "hse06_gap_ev": 5.344, "relaxation": {"converged": true, "steps": 6, "energy_change_ev": -0.123, "largest_force_left_ev_per_angstrom": 0.04}, "structure_from_the_learned_potential": {"cubic_cell_side_angstrom": 10.037, "positions_angstrom": {"Al": [[5.221, 3.498, 7.123], [5.125, 4.454, 0.082], [5.191, 1.468, 1.507], [4.44, 9.567, 7.68], [3.217, 2.24, 9.07], [4.409, 5.509, 2.799], [7.528, 1.137, 7.271], [7.154, 6.684, 3.865]], "O": [[7.583, 6.601, 7.289], [8.898, 1.43, 8.391], [6.759, 2.7, 7.542], [4.793, 9.064, 9.434], [2.182, 9.055, 4.394], [8.666, 3.555, 1.387], [0.871, 0.014, 9.33], [3.622, 1.085, 7.839], [4.603, 9.74, 5.9], [5.26, 2.15, 3.318], [6.439, 9.928, 7.887], [3.774, 1.855, 0.601], [4.319, 3.68, 8.669], [6.673, 4.983, 9.462], [1.425, 2.6, 8.69], [7.337, 8.405, 9.981], [8.012, 3.101, 4.717], [0.248, 4.395, 3.296], [0.895, 0.817, 6.807], [6.694, 0.827, 0.368], [8.916, 4.155, 8.252], [9.884, 9.626, 1.686], [2.799, 1.664, 4.228], [8.968, 6.646, 1.117], [0.936, 4.909, 0.775], [10.014, 6.402, 8.879], [2.372, 9.734, 1.504], [2.5, 5.873, 8.015], [5.997, 3.175, 1.058], [9.974, 1.183, 4.262], [6.187, 5.375, 3.134], [0.973, 6.724, 4.149], [3.104, 6.768, 5.627], [0.238, 4.808, 6.006], [2.896, 8.592, 7.509], [5.996, 4.93, 6.372], [3.506, 7.045, 3.15], [6.14, 7.336, 5.182], [4.391, 2.872, 5.765], [7.669, 0.649, 5.599], [7.379, 8.263, 3.181], [8.497, 5.834, 4.598], [5.196, 9.74, 2.155], [4.376, 5.723, 1.042], [4.893, 7.055, 7.541], [0.999, 2.393, 1.747], [1.437, 7.658, 0.606], [3.621, 4.186, 3.551], [7.624, 1.139, 3.042]], "Sc": [[2.616, 0.396, 5.941], [7.047, 3.455, 2.806], [7.726, 3.167, 9.546], [8.128, 4.49, 6.424], [7.91, 9.481, 1.766], [7.953, 6.492, 9.297], [1.386, 0.889, 2.964], [0.865, 4.725, 8.017]], "Si": [[1.061, 9.294, 0.685], [6.117, 6.556, 6.598], [3.239, 7.037, 7.223], [0.513, 1.234, 8.291], [2.414, 7.462, 4.341], [0.229, 3.774, 1.795], [0.058, 5.442, 4.501], [6.344, 9.56, 9.474], [0.354, 6.416, 0.433], [3.993, 2.78, 4.215], [8.448, 1.525, 4.428]], "Y": [[5.922, 9.672, 4.28], [3.867, 8.192, 1.22]]}}, "structure_relaxed_by_dft": {"cubic_cell_side_angstrom": 10.037, "positions_angstrom": {"Al": [[5.226, 3.476, 7.099], [5.155, 4.458, 0.072], [5.203, 1.483, 1.525], [4.405, 9.599, 7.699], [3.224, 2.256, 9.089], [4.357, 5.501, 2.774], [7.564, 1.136, 7.275], [7.122, 6.662, 3.857]], "O": [[7.586, 6.573, 7.277], [8.921, 1.434, 8.405], [6.79, 2.705, 7.516], [4.804, 9.096, 9.446], [2.163, 9.051, 4.396], [8.683, 3.575, 1.409], [0.878, 0.003, 9.307], [3.588, 1.109, 7.84], [4.581, 9.749, 5.918], [5.275, 2.212, 3.305], [6.447, 9.962, 7.899], [3.802, 1.9, 0.614], [4.359, 3.672, 8.666], [6.719, 4.981, 9.473], [1.426, 2.616, 8.707], [7.335, 8.421, 9.971], [7.999, 3.063, 4.681], [0.26, 4.346, 3.354], [0.912, 0.851, 6.798], [6.698, 0.811, 0.405], [8.928, 4.135, 8.238], [9.886, 9.638, 1.676], [2.827, 1.645, 4.173], [8.957, 6.7, 1.115], [0.938, 4.946, 0.855], [10.017, 6.361, 8.903], [2.365, 9.757, 1.475], [2.494, 5.834, 7.991], [6.045, 3.181, 1.048], [9.987, 1.214, 4.229], [6.142, 5.356, 3.134], [0.979, 6.709, 4.132], [3.086, 6.788, 5.645], [0.194, 4.836, 6.02], [2.905, 8.569, 7.577], [6.005, 4.905, 6.339], [3.506, 7.059, 3.156], [6.134, 7.322, 5.191], [4.37, 2.871, 5.75], [7.711, 0.635, 5.61], [7.293, 8.206, 3.107], [8.484, 5.818, 4.552], [5.131, 9.773, 2.208], [4.384, 5.722, 1.024], [4.892, 6.99, 7.547], [1.019, 2.41, 1.732], [1.422, 7.662, 0.604], [3.557, 4.191, 3.534], [7.61, 1.036, 3.065]], "Sc": [[2.607, 0.411, 5.889], [7.039, 3.495, 2.823], [7.755, 3.176, 9.57], [8.12, 4.455, 6.444], [7.934, 9.427, 1.753], [7.965, 6.525, 9.292], [1.381, 0.906, 2.939], [0.86, 4.713, 7.995]], "Si": [[1.054, 9.291, 0.67], [6.116, 6.521, 6.6], [3.238, 7.029, 7.241], [0.537, 1.237, 8.283], [2.408, 7.465, 4.35], [0.245, 3.784, 1.835], [0.045, 5.447, 4.503], [6.349, 9.587, 9.472], [0.344, 6.42, 0.453], [3.986, 2.792, 4.192], [8.455, 1.495, 4.41]], "Y": [[5.941, 9.646, 4.305], [3.876, 8.244, 1.249]]}}, "run_times": ["a learned potential's quench at 7 K/ps in LAMMPS, 4 melts to a run, 4 runs (399 to 401 atoms): 3,999 to 5,485 s each on 4 vCPUs (AMD EPYC).", "a learned potential's quench of 6 small cells in LAMMPS (81 atoms): 317 s on 4 vCPUs (AMD EPYC).", "r²SCAN relaxation, 6 runs (78 to 81 atoms): 30 to 82 s each on 16 vCPUs (AMD EPYC).", "r²SCAN single point, 6 runs (78 to 81 atoms): 7 to 24 s each on 16 vCPUs (AMD EPYC, Intel Xeon).", "HSE06 single point, 6 runs (78 to 81 atoms): 14 to 18 s each on 16 vCPUs (AMD EPYC)."]}